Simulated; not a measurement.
{"series": "Pairs of Hf on a site of Si with a defect on a site of Si in α-quartz, at the charge 0", "what_changes": "the partner", "about": "These values are gathered from the members' own records, and the series may have further members that aren't given here. A pair of members is compared in the methods that have both. The methods disagree on it if two put it in opposite orders, each by more than any stated margin, and it's otherwise too close to tell if one is within that margin. Signs are counted likewise. A percentage is null where the mean size is within the margin. Agreement between methods doesn't show that they're right.", "quantities": [{"quantity": "the relaxation volume, in Å³", "methods_and_checks": ["Plane-wave PAW DFT, from supercells' stresses, with each method on its own lattice. Against measurements, and as a share of their mean size, HSE06 missed the volumes of 12 dopants in Si, Ge, GaAs and diamond by 20% on average, the pressure shifts of 16 levels in Si, Ge, GaAs and InP by 19%, and the traceless dipoles of 6 defects in Si and diamond by 26%, with every clear sign right. Most of those levels' shifts are largely the band's own. No other host was checked, and so no oxide or nitride."], "members": [{"member": "B on a site of Si", "HSE06": 7.7, "DD-r²SCAN": 3.7, "r²SCAN": 7.1}, {"member": "C on a site of Si", "note": "This volume may depend on the supercell."}, {"member": "Hf on a site of Si", "note": "In the search this pair lay above its separated parts at every Fermi level, so it isn't bound, and would last only while they can't move. This volume may depend on the supercell."}, {"member": "Zr on a site of Si", "note": "In the search this pair lay above its separated parts at every Fermi level, so it isn't bound, and would last only while they can't move. This volume may depend on the supercell."}, {"member": "a vacancy of Si", "note": "This volume probably depends on the supercell."}]}]}